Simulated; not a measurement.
{"formula": "Y2PtCu", "space_group": "Pmc2_1", "property": "orbital make-up of the electronic states", "method": {"name": "r²SCAN, with Löwdin's projections of the states", "program": "our DFT code", "known_error": "In our tests on 61 crystals, our DFT code and VASP agreed within 0.05 eV on a centre and 1 point on a share nine times in ten, but another choice of orbitals often changes a share by 10 to 60% of itself, and typically moves a centre by 0.1 eV, or by 0.3 for an early metal's d and 0.7 for a metal's p."}, "notes": ["Our DFT code projects the states on free atoms' orbitals, made orthogonal by Löwdin's method, and our own script averages over energy, so counts and shares are approximate.", "A shell's centre is the mean energy of the middle 80% of its filled states, over all its element's atoms, and its marks are the means around their 10% and 90% points. Its count includes its share of the bonds, so a formally empty shell has one too.", "Energies are from the Fermi level, and states are counted down to −12 eV, or −17 for Y 4d. A shell may have gaps between its marks, so its centre is a mean and needn't be a level. Weight in a distant band can pull a mark far out, and the centre too.", "Densities of states are of both spins, and are converged to about 5%, except beside narrow peaks and in dips. Those at the Fermi level are averaged over about 0.1 eV, so beside a steep edge they take in its tail.", "The rest of the states lies in shells that aren't named, such as most elements' outer s, or in no orbital, as between the atoms. Most metals' empty p shells aren't projected on, so their neighbours' counts and shares take in part of that weight.", "The d shell of Y is wide enough to take in part of the neighbours' states, so its weight in the filled states and at the Fermi level can be too high.", "These states are calculated without spin–orbit coupling, which would split Pt 5d."], "values": {"filled_shells": {"Y 4d": {"electrons_per_atom": 2.1, "centre_eV": -2.3, "lower_mark_eV": -4.7, "upper_mark_eV": -0.3}, "Pt 5d": {"electrons_per_atom": 9.0, "centre_eV": -3.64, "lower_mark_eV": -4.5, "upper_mark_eV": -2.5}, "Cu 3d": {"electrons_per_atom": 9.7, "centre_eV": -3.24, "lower_mark_eV": -4.1, "upper_mark_eV": -2.6}}, "states_at_the_fermi_level_per_eV_per_atom": 0.59, "mean_states_per_eV_per_atom_in_ranges_from_the_fermi_level": {"−1.5 to 0 eV": 0.49, "−0.3 to 0 eV": 0.59, "0 to 0.3 eV": 0.63, "0 to 1.5 eV": 0.85}, "shares_at_the_fermi_level_percent": {"Y 4d": 68, "Pt 5d": 5, "Cu 3d": 2, "the rest": 25}, "states_at_the_fermi_level_per_eV_per_atom_of_its_element": {"Y 4d": 0.81, "Pt 5d": 0.11, "Cu 3d": 0.056}}, "structure": {"cell": {"a": 4.436, "b": 5.509, "c": 7.155}, "sites": [["Y", "2a", 0, 0.1175, 0], ["Y", "2b", 0.5, 0.3932, 0.3676], ["Pt", "2a", 0, 0.381, 0.6474], ["Cu", "2b", 0.5, 0.1117, 0.7192]], "relaxed_in": "r²SCAN", "starting_structure": "a guess, made by putting other elements into another crystal's structure, and relaxing or resizing it with learned potentials"}, "ground_state": {"method": "r²SCAN", "program": "our DFT code", "energy_above_hull_meV_per_atom": 0, "magnetic_order": "none"}, "notes_on_the_results": {"notes": ["Within 1.5 eV of the Fermi level the density of states, per eV and atom and averaged over about 0.1 eV, is highest (1.14) at +1.30 eV. Within 1.5 eV of the Fermi level it is lowest (0.22) at the lower end of that range."]}, "run_times": {"this_property": ["Our DFT code, r²SCAN single point with density of states (8 atoms, 280 k-points, 1,620-point k-mesh for the density of states): 38 s on 16 vCPUs (AMD EPYC)."]}}